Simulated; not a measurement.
{"property": "local vibrational modes of a defect", "host": "α-Al₂O₃", "formula": "Al2O3", "defect": "an interstitial O", "symbol": "O_i", "charge": "+1", "space_group_of_the_host": "R-3c", "series": ["Local modes of an interstitial atom in α-Al₂O₃", "Local modes of O_i in α-Al₂O₃, by charge", "Local modes of O_i(+1) across hosts"], "method": "Every value is calculated by DFT, and not measured, in the plane-wave PAW program VASP 6.6.1, and is in the meta-GGA r²SCAN unless it's under another method's name. The cell has 80 sites, on the lattice of r²SCAN in our DFT code, with one mean-value k-point, a cutoff of 500 eV and the PAW files Al and O_GW_new. Its charge has a uniform background, and its forces no correction for that. Each run began with a rough one in PBEsol, from neutral atoms, whose mismatch in charge can set off a BRMIX warning there. The form and spin that it starts from were the lowest at this charge in HSE06, in a search of many sites, shapes and spins in our DFT code, on an earlier build, in which this charge is stable for some Fermi levels. That leaves out states whose carrier spreads into the host's bands. Such a search misses a lower form in about 4% of cases. r²SCAN relaxed that start, and moved the light atom (O#1) by ±0.02 Å along three axes. The other force constants began as the perfect supercell's in r²SCAN, with guessed springs for new bonds. Those that a local mode needs were then calculated, by further moves along it, until at least 95% of it lay along calculated moves. That analysis is by our own code. To compare methods, the screened hybrid HSE06 and the GGAs PBEsol and RPBE were each set to relax the defect in that cell, and to move it there along the highest of those modes, up to three (only the highest of a degenerate set), allowing for a small change in their shape. As a check, r²SCAN did the same in a larger cell, of 190 sites. All keep that one lattice. Each method's own would change its values. There is no dispersion term, spin–orbit coupling, temperature or zero-point expansion of the lattice.", "lab_check": "For modes of heavier atoms, r²SCAN passed a check against 45 measured lines in semiconductors, with none in an oxide. It found no mode for one. Its harmonic values of the rest were 2.0% off on average and 9% at worst, and its changes between defects in one host were 8% off, with the right sign in 269 of the 270 that were over 3%. HSE06 was about 2% off, and PBEsol and RPBE 3 to 4% too low. Over both H and heavier atoms, 45 isotope shifts were 4.6% off. Most of the measured lines were read in abstracts, reviews and tables, and no mode in a gap of the host's bands was among them.", "known_error": "In 95 defects in oxides, nitrides and other crystals with wide gaps, a cell of about twice this size changed local modes by 0.5% on average and 2.6% at most, but for one that relaxed otherwise. A 2×2×2 k-mesh changed those of about 120 defects by 0.2% on average and 3% at most. Harder PAW files at 950 eV changed 115 defects' modes by 0.5% on average and 7% at most. Moving every atom changed three defects' by at most 0.2%. A mode near a band's edge can count as local in one cell and not in another, and one can be missed if it's weakly localised, above all in a gap, or if it lies mostly on a displaced neighbour. Under 1,000 cm⁻¹ HSE06's values, which come from its forces, are now and then rough. ", "definitions": "A local mode here lies outside the perfect crystal's phonon bands (over 1% above their top, or in a gap and 2.5% clear of them), and has at least 30% of its kinetic energy on the light atoms and their neighbours. The defect's other atoms may have modes of their own, which are given apart, and only where they were calculated and lie over 2% above the bands. The point group is that of the atoms within about 3 Å of the defect, to 0.05 Å. Modes that it makes degenerate are given as one, at their mean, since the cell's shape and its k-points can split them, and can lower the point group too. Wavenumbers are harmonic unless they're called anharmonic, and are for each element's commonest isotope. Whether a mode shows in infrared absorption or Raman scattering isn't calculated. A light atom's force constants and own wavenumbers are with every other atom held, along its three principal axes, and aren't lines of a spectrum. Its quartiles are those of the wavenumbers among which its kinetic energy along that axis is shared once all atoms move. Inside the host's bands these are rough, since they rest mostly on the perfect crystal's force constants, and are no sharp lines. A small v is a vacancy.", "structure_in_r²SCAN": {"shape": "One O lies between the sites, with 1 O at 1.36 Å and 1 Al at 1.75 Å. Of the host's other atoms, these have drawn apart: Al–O from 1.86 to 2.53 Å.", "point_group": "C1", "atoms_Å": {"O#1": "0.000 0.000 0.000", "O#2": "0.693 -1.117 -0.359", "Al#3": "-0.470 0.853 -1.449", "O#4": "-2.077 0.547 -0.462"}, "largest_force_left_eV/Å": 0.01}, "electrons_in_r²SCAN": {"net_spin_μB": 1, "moments_in_the_atoms'_spheres_μB": {"O#1": 0.48, "O#2": 0.13, "O#4": 0.16}, "least_gap_within_one_spin_at_the_k_point_eV": 1.15, "energies_of_other_net_spins_above_it_unrelaxed_eV": {"3 μB": 5.83}}, "top_of_the_host's_phonon_bands_in_r²SCAN": "877 cm⁻¹, from the force constants of a perfect cell of 190 sites. Those lack the long-range field of the longest longitudinal optical waves, which may lie higher, or in a gap. Without that field a gap among the optical bands can also close, and a mode in it then isn't listed.", "local_modes": [{"r²SCAN_wavenumber_cm⁻¹": 1106, "degeneracy": 1, "lies": "26% above the host's phonon bands", "motion": "It mainly stretches O#2–O#1.", "shares_of_its_kinetic_energy": {"O#1": 0.48, "O#2": 0.46}, "moves_for_a_longest_of_1": {"O#1": "-0.50 0.87 0.01", "O#2": "0.50 -0.80 -0.26", "Al#3": "0.00 -0.01 0.15", "O#4": "0.06 -0.02 -0.02"}, "changes_of_bonds_with_those_moves": {"O#1–O#2": 1.95, "O#1–Al#3": -0.67}, "direction_of_O#1's_move": "89° from the c axis", "isotopes_in_r²SCAN": [{"change": "¹⁸O in place of ¹⁶O at O#1", "wavenumber_cm⁻¹": 1076, "shift_cm⁻¹": -29.8}, {"change": "¹⁸O in place of ¹⁶O at O#2", "wavenumber_cm⁻¹": 1077, "shift_cm⁻¹": -28.2}], "by_method_cm⁻¹": {"r²SCAN": 1106, "HSE06": 1226, "PBEsol": 1081, "RPBE": 1065, "r²SCAN in the larger cell": 1105}, "methods'_range_as_%_of_their_mean": 14.4}], "light_atoms_in_r²SCAN": [{"atom": "O#1", "neighbours_Å": {"O#2": 1.363, "Al#3": 1.746}, "angle_between_them_°": 109, "principal_axes": [{"axis": "0.48 -0.85 0.19", "force_constant_eV/Å²": 39.8, "own_wavenumber_cm⁻¹": 822, "quartiles_cm⁻¹": [280, 800, 1110]}, {"axis": "-0.18 0.11 0.98", "force_constant_eV/Å²": 21.2, "own_wavenumber_cm⁻¹": 601, "quartiles_cm⁻¹": [290, 510, 800]}, {"axis": "0.86 0.51 0.10", "force_constant_eV/Å²": 8.84, "own_wavenumber_cm⁻¹": 388, "quartiles_cm⁻¹": [300, 320, 400]}]}], "bonds_by_method_Å": {"O#1–O#2": {"r²SCAN": 1.363, "HSE06": 1.321, "PBEsol": 1.37, "RPBE": 1.381, "r²SCAN in the larger cell": 1.364}}, "host_crystal": {"primitive_cell_Å": ["-4.7596 0.0000 0.0000", "2.3798 -4.1219 0.0000", "-2.3798 1.3740 4.3321"], "supercell_matrices": {"80 sites": [[-2, -2, 0], [-2, 0, 0], [0, 0, -2]]}}, "run_times": ["r²SCAN relaxation, force constants and local modes, in VASP, in the small cell (81 atoms): 1,793 s on 16 vCPUs (AMD EPYC).", "HSE06 relaxation and displacements, in VASP, in the small cell (81 atoms): 1,599 s on 32 vCPUs (Intel Xeon).", "PBEsol relaxation and displacements, in VASP, in the small cell (81 atoms): 384 s on 16 vCPUs (Intel Xeon).", "RPBE relaxation and displacements, in VASP, in the small cell (81 atoms): 652 s on 16 vCPUs (AMD EPYC).", "r²SCAN relaxation and displacements, in VASP, in the main cell (191 atoms): 2,022 s on 32 vCPUs (AMD EPYC).", "r²SCAN single point at another spin, in VASP, in the small cell (81 atoms): 124 s on 16 vCPUs (AMD EPYC)."]}